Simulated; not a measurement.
{"material": "P4₂/mnm SnO₂(101) on I4₁/a BaWO₄(101)", "family": "junctions of semiconductors and insulators", "design": {"substrate": "BaWO4", "film": "SnO2", "fit": 1}, "method": "One abrupt interface between two stoichiometric slabs in vacuum, at 0 K, with the film strained to the substrate. Indices are on the axes of each space group's standard setting. Each crystal was relaxed beforehand in r²SCAN+rVV10 in VASP. The learned potential PET-MAD ranked its faces and endings, and with D3 chose the arrangement, and but for magnetic metals and some other magnets set the film's thinning and inner displacements and each slab's far face, which DFT holds as they are. r²SCAN+rVV10 in our DFT code (PAW, 480 eV, dipole correction) relaxed up to 6 Å on each side of the interface, and the same atoms of each slab alone, for up to three pairs of endings. The values are those of the pair with the highest work of separation less the cost of its two cuts, which is the potential's less what the bare slabs gain in DFT. Band edges are those of the unstrained bulk crystals in HSE06, plus any spin–orbit shift from r²SCAN in VASP, lined up by the atoms' potentials in each slab's middle, and followed to the interface along any field there.", "check_against_measurements": {"summary": "The valence offsets were compared with published measurements on 103 pairs, whatever face was measured, and the conduction offsets on 40, many of them derived from measured gaps. They were 0.91 and 0.93 eV off (root mean square). Half of the valence offsets were within 0.38 eV, but 19 missed by over 1 eV, and the worst by 3.9 eV. Sorted afterwards, those with a face that is said to be made neutral by a partly filled plane, or with a warning of a field, did no better than predicting no change, and those with a gap of over 6 eV were about 1.2 eV off. The work and the dipole are unchecked. About a fifth of the library was added after this comparison: most of its magnets, ordered alloys and semimetals, every crystal of over 24 atoms, and those with Pr, Nd or a noble gas.", "properties": {"valence offset": {"bar": "missed, with a mean error in a change of 0.92 eV, against a bar of 0.35 and 1.76 for predicting no change", "least_change_taken_as_resolved": "0.95 eV"}, "conduction offset": {"bar": "missed, with a mean error in a change of 0.70 eV, against a bar of 0.35 and 1.42 for predicting no change", "least_change_taken_as_resolved": "0.95 eV"}}}, "known_limit": "Our DFT code often warns that a k-mesh, which is shifted off Γ, lacks the crystal's symmetry. For 107 bulk crystals with that warning, the HSE06 gaps were within 0.1 eV of VASP's. Its effect on the slabs is untested.", "warnings": ["Nothing tests how far the two crystals would react in time, or whether this interface could be grown. Other faces, endings or oxygen contents can give very different values."], "caution": "Some of these results are doubtful; see the notes after them.", "substrate": {"formula": "BaWO4", "space_group": "I4_1/a", "lattice_lengths_A": [5.609, 5.609, 12.56], "face": "(101)", "cells_in_the_ending": 1, "outer_planes_before_relaxing": "BaO, O at 0.5 Å, O at 1.0 Å, WO at 1.4 Å", "on_the_relaxed_bare_face": "each element's outermost atom lies at a depth of 0.0 Å for O, 0.1 Å for Ba and 1.1 Å for W", "hse06_gap_eV": 6.22, "r2scan_rvv10_gap_without_spin_orbit_coupling_eV": 5.19, "spin_orbit_coupling_included": true, "bare_ionisation_energy_eV": 6.63, "bare_electron_affinity_eV": 0.41}, "film": {"formula": "SnO2", "space_group": "P4_2/mnm", "lattice_lengths_A": [4.752, 4.752, 3.205], "face": "(101)", "cells_in_the_ending": 1, "outer_planes_before_relaxing": "O₂, Sn₂ at 0.8 Å, O₂ at 1.6 Å, O₂ at 2.7 Å", "on_the_relaxed_bare_face": "each element's outermost atom lies at a depth of 0.0 Å for O and 0.9 Å for Sn", "note": "The lattice lengths are the unstrained crystal's, and the bare levels the strained film's.", "hse06_gap_eV": 2.85, "r2scan_rvv10_gap_without_spin_orbit_coupling_eV": 1.75, "spin_orbit_coupling_included": true, "bare_ionisation_energy_eV": 8.78, "bare_electron_affinity_eV": 5.93}, "fit": "3 cells of SnO₂(101) on 2 of BaWO₄(101), with [10-1] along [010], in 77.2 Å² and 222 atoms; the film is strained by −2.1% and −3.5% in the plane and +2.5% along its normal", "values": {"valence_offset_eV": 0.26, "conduction_offset_eV": -3.1, "work_of_separation_J_per_m2": 0.9, "shortest_distance_across_A": 2.09, "interface_dipole_eV": 2.42, "alignment": "straddling (type I), with the lower conduction edge in SnO₂ and the higher valence edge in SnO₂"}, "standard_errors": {}, "definitions": {"valence_offset_eV": "The film's valence edge less the substrate's.", "conduction_offset_eV": "The film's conduction edge less the substrate's.", "work_of_separation_J_per_m2": "The energy to part the interface into two relaxed slabs, with the film still strained.", "shortest_distance_across_A": "The shortest distance between an atom of the substrate and one of the film.", "interface_dipole_eV": "How far joining raises the film's levels against the substrate's, from where a common vacuum level puts them."}, "search": ["the learned potential PET-MAD, with D3's dispersion, relaxed 32 placings, and has a work of separation of 0.89 J/m² for this one", "BaWO₄ ends, before relaxing and in one cell of its face, in BaO, O at 0.5 Å, O at 1.0 Å, WO at 1.4 Å", "SnO₂ ends, before relaxing and in one cell of its face, in O₂, Sn₂ at 0.8 Å, O₂ at 1.6 Å, O₂ at 2.7 Å"], "other_endings": [], "bonding": "shortest distance across 2.09 Å (Sn–O, the film's atom first); contacts within 1.17 times their covalent radii and 0.7 Å of both atoms' shortest: Sn–O 3.9 per nm² at 2.09–2.13 Å, O–W 2.6 per nm² at 2.20–2.37 Å, O–Ba 5.2 per nm² at 2.60–2.78 Å", "structure": {"cell_A": [[5.609, 0.0, 0.0], [0.0, 13.756, 0.0], [0.0, 0.0, 53.76]], "symbols": "Ba O O O W O O W O O O Ba Ba O O O W O O W O O O Ba Ba O O O W O O W O O O Ba Ba O O O W O O W O O O Ba Ba O O O W O O W O O O Ba Ba O O O W O O W O O O Ba Ba O O O W O O W O O O Ba Ba O O O W O O W O O O Ba O O Sn Sn O O O O Sn Sn O O O O Sn Sn O O O O Sn Sn O O O O Sn Sn O O O O Sn Sn O O O O Sn Sn O O O O Sn Sn O O O O Sn Sn O O O O Sn Sn O O O O Sn Sn O O O O Sn Sn O O O O Sn Sn O O O O Sn Sn O O O O Sn Sn O O O O Sn Sn O O O O Sn Sn O O O O Sn Sn O O O O Sn Sn O O O O Sn Sn O O O O Sn Sn O O", "substrate_atoms": 96, "positions_from_the_learned_potential_A": [[2.88, 1.78, 7.55], [1.74, 6.6, 7.44], [3.43, 4.28, 7.77], [0.66, 3.11, 8.33], [2.85, 5.77, 8.54], [1.44, 13.74, 8.81], [4.27, 1.68, 9.74], [5.61, 2.86, 9.95], [2.08, 5.41, 10.12], [4.91, 4.32, 10.7], [1.31, 2.25, 11.0], [2.81, 13.74, 11.22], [2.8, 4.03, 12.5], [4.31, 1.78, 12.72], [3.52, 6.6, 13.01], [0.72, 5.56, 13.47], [0.0, 1.16, 13.78], [1.3, 2.37, 14.03], [4.31, 3.97, 14.81], [0.0, 5.17, 15.06], [4.89, 0.78, 15.37], [4.89, 6.61, 15.84], [1.3, 4.55, 16.12], [2.8, 2.3, 16.34], [2.8, 6.31, 17.62], [4.31, 4.07, 17.84], [0.72, 2.01, 18.13], [3.52, 0.96, 18.59], [0.0, 3.45, 18.9], [1.3, 4.65, 19.15], [4.31, 6.25, 19.94], [2.8, 0.58, 20.18], [4.89, 3.06, 20.49], [2.09, 2.02, 20.96], [1.3, 6.84, 21.24], [2.8, 4.59, 21.46], [5.53, 1.71, 23.04], [4.3, 6.21, 22.96], [0.65, 4.17, 23.02], [3.74, 2.24, 25.2], [0.14, 5.65, 23.88], [4.42, 13.33, 24.01], [1.1, 1.73, 25.65], [2.59, 2.11, 26.53], [5.35, 5.18, 25.52], [2.47, 3.99, 27.02], [2.92, 0.4, 27.23], [0.11, 12.96, 26.25], [0.08, 8.66, 7.55], [4.54, 13.47, 7.44], [0.62, 11.16, 7.77], [3.47, 9.98, 8.33], [0.04, 12.64, 8.54], [4.25, 6.87, 8.81], [1.47, 8.56, 9.74], [2.8, 9.73, 9.95], [4.88, 12.29, 10.12], [2.1, 11.19, 10.7], [4.11, 9.12, 11.0], [0.0, 6.86, 11.22], [0.0, 10.91, 12.5], [1.51, 8.66, 12.72], [0.72, 13.47, 13.01], [3.52, 12.43, 13.47], [2.8, 8.04, 13.78], [4.1, 9.24, 14.03], [1.51, 10.84, 14.81], [2.8, 12.05, 15.06], [2.09, 7.65, 15.37], [2.09, 13.49, 15.84], [4.1, 11.43, 16.12], [0.0, 9.18, 16.34], [0.0, 13.19, 17.62], [1.51, 10.95, 17.84], [3.52, 8.88, 18.13], [0.72, 7.84, 18.59], [2.8, 10.33, 18.9], [4.1, 11.53, 19.15], [1.51, 13.13, 19.94], [0.0, 7.46, 20.18], [2.09, 9.94, 20.49], [4.89, 8.9, 20.96], [4.1, 13.72, 21.24], [0.0, 11.47, 21.46], [2.96, 8.54, 22.82], [1.55, 13.45, 23.08], [3.16, 11.11, 22.67], [0.06, 10.54, 24.27], [2.88, 12.48, 23.78], [1.64, 6.59, 23.92], [4.92, 7.92, 24.97], [0.28, 9.31, 25.53], [2.4, 11.89, 25.35], [5.35, 9.94, 27.12], [1.98, 8.84, 25.52], [2.99, 6.32, 26.15], [4.52, 0.77, 46.32], [1.72, 0.05, 46.32], [3.35, 13.18, 45.42], [0.55, 1.38, 45.42], [2.24, 2.41, 44.68], [5.05, 2.99, 44.68], [0.7, 0.69, 43.5], [3.51, 0.13, 43.51], [5.16, 12.99, 42.74], [2.36, 1.58, 42.74], [3.99, 2.44, 41.88], [1.19, 2.96, 41.88], [2.47, 0.67, 40.86], [5.27, 0.15, 40.86], [1.29, 13.02, 40.01], [4.1, 1.55, 40.01], [0.12, 2.44, 39.17], [2.93, 2.96, 39.17], [4.22, 0.67, 38.14], [1.41, 0.15, 38.14], [3.05, 13.02, 37.29], [0.24, 1.55, 37.29], [1.87, 2.44, 36.44], [4.68, 2.96, 36.44], [0.37, 0.67, 35.41], [3.17, 0.15, 35.41], [4.8, 13.02, 34.57], [2.0, 1.55, 34.57], [3.62, 2.44, 33.72], [0.82, 2.96, 33.72], [2.08, 0.66, 32.7], [4.92, 0.13, 32.69], [0.95, 12.98, 31.83], [3.71, 1.52, 31.88], [5.33, 2.48, 31.08], [2.58, 2.99, 31.02], [3.84, 0.64, 30.05], [1.03, 0.1, 29.95], [2.74, 13.0, 29.03], [5.47, 1.6, 29.28], [1.49, 2.25, 28.41], [4.21, 2.69, 28.19], [4.52, 5.35, 46.32], [1.72, 4.63, 46.32], [3.35, 4.01, 45.42], [0.55, 5.97, 45.42], [2.24, 6.99, 44.68], [5.05, 7.58, 44.68], [0.7, 5.27, 43.5], [3.51, 4.71, 43.51], [5.16, 3.82, 42.74], [2.36, 6.17, 42.74], [3.99, 7.02, 41.88], [1.19, 7.55, 41.88], [2.47, 5.25, 40.86], [5.27, 4.73, 40.86], [1.29, 3.84, 40.01], [4.1, 6.14, 40.01], [0.12, 7.02, 39.17], [2.93, 7.54, 39.17], [4.22, 5.25, 38.14], [1.41, 4.73, 38.14], [3.05, 3.84, 37.29], [0.24, 6.14, 37.29], [1.87, 7.02, 36.44], [4.68, 7.54, 36.44], [0.37, 5.25, 35.41], [3.17, 4.73, 35.41], [4.8, 3.84, 34.57], [2.0, 6.14, 34.57], [3.62, 7.02, 33.72], [0.82, 7.54, 33.72], [2.11, 5.24, 32.7], [4.94, 4.75, 32.7], [0.95, 3.85, 31.85], [3.74, 6.09, 31.86], [5.34, 7.06, 31.06], [2.53, 7.48, 31.06], [3.9, 5.24, 29.89], [1.05, 4.74, 29.9], [2.71, 3.76, 29.1], [5.57, 6.31, 29.21], [1.52, 7.04, 28.21], [4.27, 7.44, 28.2], [4.52, 9.94, 46.32], [1.72, 9.22, 46.32], [3.35, 8.6, 45.42], [0.55, 10.55, 45.42], [2.24, 11.58, 44.68], [5.05, 12.16, 44.68], [0.7, 9.86, 43.5], [3.51, 9.3, 43.51], [5.16, 8.4, 42.74], [2.36, 10.75, 42.74], [3.99, 11.61, 41.88], [1.19, 12.13, 41.88], [2.47, 9.84, 40.86], [5.27, 9.32, 40.86], [1.29, 8.43, 40.01], [4.1, 10.72, 40.01], [0.12, 11.61, 39.17], [2.93, 12.13, 39.17], [4.22, 9.84, 38.14], [1.41, 9.32, 38.14], [3.05, 8.43, 37.29], [0.24, 10.72, 37.29], [1.87, 11.61, 36.44], [4.68, 12.13, 36.44], [0.37, 9.84, 35.41], [3.17, 9.32, 35.41], [4.8, 8.43, 34.57], [2.0, 10.72, 34.57], [3.62, 11.61, 33.72], [0.82, 12.13, 33.72], [2.13, 9.84, 32.68], [4.89, 9.32, 32.69], [0.92, 8.48, 31.86], [3.75, 10.74, 31.82], [5.44, 11.51, 31.04], [2.6, 12.13, 30.98], [3.9, 9.8, 29.89], [1.08, 9.26, 29.9], [2.77, 8.29, 29.22], [5.58, 10.78, 29.07], [1.56, 11.63, 28.22], [4.47, 12.27, 28.37]], "relaxed_positions_A": [[2.88, 1.78, 7.55], [1.74, 6.6, 7.44], [3.43, 4.28, 7.77], [0.66, 3.11, 8.33], [2.85, 5.77, 8.54], [1.44, 13.74, 8.81], [4.27, 1.68, 9.74], [5.61, 2.86, 9.95], [2.08, 5.41, 10.12], [4.91, 4.32, 10.7], [1.31, 2.25, 11.0], [2.81, 13.74, 11.22], [2.8, 4.03, 12.5], [4.31, 1.78, 12.72], [3.52, 6.6, 13.01], [0.72, 5.56, 13.47], [0.0, 1.16, 13.78], [1.3, 2.37, 14.03], [4.31, 3.97, 14.81], [0.0, 5.17, 15.06], [4.89, 0.78, 15.37], [4.89, 6.61, 15.84], [1.3, 4.55, 16.12], [2.8, 2.3, 16.34], [2.8, 6.31, 17.62], [4.31, 4.07, 17.84], [0.72, 2.01, 18.13], [3.52, 0.96, 18.59], [0.0, 3.45, 18.9], [1.3, 4.65, 19.15], [4.31, 6.25, 19.94], [2.8, 0.58, 20.18], [4.89, 3.06, 20.49], [2.09, 2.02, 20.96], [1.3, 6.84, 21.24], [2.8, 4.59, 21.46], [5.53, 1.7, 22.98], [4.27, 6.15, 23.04], [0.69, 4.15, 23.12], [3.75, 2.24, 25.2], [0.14, 5.63, 23.93], [4.43, 13.35, 24.01], [1.09, 1.81, 25.6], [2.58, 2.15, 26.5], [5.39, 5.24, 25.61], [2.48, 4.03, 27.0], [2.81, 0.42, 27.2], [0.22, 13.0, 26.2], [0.08, 8.66, 7.55], [4.54, 13.47, 7.44], [0.62, 11.16, 7.77], [3.47, 9.98, 8.33], [0.04, 12.64, 8.54], [4.25, 6.87, 8.81], [1.47, 8.56, 9.74], [2.8, 9.73, 9.95], [4.88, 12.29, 10.12], [2.1, 11.19, 10.7], [4.11, 9.12, 11.0], [0.0, 6.86, 11.22], [0.0, 10.91, 12.5], [1.51, 8.66, 12.72], [0.72, 13.47, 13.01], [3.52, 12.43, 13.47], [2.8, 8.04, 13.78], [4.1, 9.24, 14.03], [1.51, 10.84, 14.81], [2.8, 12.05, 15.06], [2.09, 7.65, 15.37], [2.09, 13.49, 15.84], [4.1, 11.43, 16.12], [0.0, 9.18, 16.34], [0.0, 13.19, 17.62], [1.51, 10.95, 17.84], [3.52, 8.88, 18.13], [0.72, 7.84, 18.59], [2.8, 10.33, 18.9], [4.1, 11.53, 19.15], [1.51, 13.13, 19.94], [0.0, 7.46, 20.18], [2.09, 9.94, 20.49], [4.89, 8.9, 20.96], [4.1, 13.72, 21.24], [0.0, 11.47, 21.46], [2.95, 8.54, 22.78], [1.55, 13.43, 23.18], [3.17, 11.1, 22.67], [0.09, 10.59, 24.24], [2.91, 12.45, 23.8], [1.59, 6.65, 23.91], [4.87, 7.99, 24.95], [0.26, 9.35, 25.51], [2.49, 11.82, 25.37], [5.33, 9.99, 27.1], [1.94, 8.84, 25.53], [2.98, 6.36, 26.11], [4.52, 0.79, 46.29], [1.72, 0.07, 46.29], [3.36, 13.21, 45.38], [0.55, 1.41, 45.38], [2.24, 2.44, 44.64], [5.05, 3.02, 44.64], [0.7, 0.72, 43.47], [3.51, 0.16, 43.47], [5.17, 13.01, 42.7], [2.36, 1.61, 42.7], [3.99, 2.47, 41.85], [1.19, 2.99, 41.85], [2.47, 0.69, 40.82], [5.27, 0.18, 40.83], [1.3, 13.04, 39.98], [4.1, 1.58, 39.98], [0.12, 2.47, 39.13], [2.93, 2.98, 39.13], [4.22, 0.69, 38.1], [1.42, 0.18, 38.1], [3.05, 13.04, 37.26], [0.25, 1.58, 37.25], [1.88, 2.47, 36.41], [4.68, 2.98, 36.41], [0.37, 0.69, 35.38], [3.17, 0.18, 35.38], [4.8, 13.04, 34.53], [2.0, 1.58, 34.53], [3.63, 2.47, 33.68], [0.83, 2.98, 33.68], [2.08, 0.68, 32.67], [4.92, 0.16, 32.66], [0.95, 13.01, 31.79], [3.71, 1.55, 31.85], [5.33, 2.51, 31.04], [2.58, 3.01, 30.99], [3.84, 0.66, 30.03], [1.03, 0.13, 29.92], [2.75, 13.03, 28.99], [5.46, 1.61, 29.25], [1.46, 2.3, 28.39], [4.17, 2.67, 28.18], [4.52, 5.38, 46.29], [1.72, 4.66, 46.29], [3.36, 4.04, 45.38], [0.55, 6.0, 45.38], [2.24, 7.02, 44.64], [5.05, 7.6, 44.64], [0.7, 5.3, 43.47], [3.51, 4.74, 43.47], [5.17, 3.84, 42.7], [2.36, 6.2, 42.7], [3.99, 7.05, 41.85], [1.19, 7.57, 41.85], [2.47, 5.28, 40.82], [5.27, 4.76, 40.83], [1.3, 3.87, 39.98], [4.1, 6.17, 39.98], [0.12, 7.05, 39.13], [2.93, 7.57, 39.13], [4.22, 5.28, 38.1], [1.42, 4.76, 38.1], [3.05, 3.87, 37.26], [0.25, 6.17, 37.25], [1.88, 7.05, 36.41], [4.68, 7.57, 36.41], [0.37, 5.28, 35.38], [3.17, 4.76, 35.38], [4.8, 3.87, 34.53], [2.0, 6.17, 34.53], [3.63, 7.05, 33.68], [0.83, 7.57, 33.68], [2.11, 5.26, 32.66], [4.93, 4.77, 32.66], [0.95, 3.88, 31.81], [3.73, 6.12, 31.82], [5.34, 7.09, 31.01], [2.53, 7.52, 31.01], [3.9, 5.26, 29.86], [1.05, 4.78, 29.87], [2.7, 3.79, 29.07], [5.56, 6.33, 29.17], [1.52, 7.07, 28.2], [4.26, 7.48, 28.18], [4.52, 9.96, 46.29], [1.72, 9.25, 46.29], [3.36, 8.62, 45.38], [0.55, 10.58, 45.38], [2.24, 11.61, 44.64], [5.05, 12.19, 44.64], [0.7, 9.89, 43.47], [3.51, 9.33, 43.47], [5.17, 8.43, 42.7], [2.36, 10.78, 42.7], [3.99, 11.64, 41.85], [1.19, 12.16, 41.85], [2.47, 9.86, 40.82], [5.27, 9.35, 40.83], [1.3, 8.46, 39.98], [4.1, 10.75, 39.98], [0.12, 11.64, 39.13], [2.93, 12.15, 39.13], [4.22, 9.86, 38.1], [1.42, 9.35, 38.1], [3.05, 8.46, 37.26], [0.25, 10.75, 37.25], [1.88, 11.64, 36.41], [4.68, 12.15, 36.41], [0.37, 9.86, 35.38], [3.17, 9.35, 35.38], [4.8, 8.46, 34.53], [2.0, 10.75, 34.53], [3.63, 11.64, 33.68], [0.83, 12.15, 33.68], [2.13, 9.86, 32.65], [4.89, 9.35, 32.66], [0.92, 8.51, 31.82], [3.75, 10.77, 31.78], [5.44, 11.54, 31.01], [2.59, 12.16, 30.95], [3.89, 9.85, 29.85], [1.06, 9.29, 29.88], [2.75, 8.34, 29.18], [5.57, 10.83, 29.04], [1.58, 11.64, 28.2], [4.5, 12.36, 28.34]], "largest_force_eV_per_A": 0.04}, "notes_on_the_results": {"warnings": ["The joined cell has rearranged, moving an atom of O in BaWO₄ by 2.4 Å, and another search could end elsewhere."]}, "run_times": ["structure search with the learned potential PET-MAD and D3 (222 atoms): 1,110 s on 16 vCPUs (AMD EPYC).", "r²SCAN+rVV10 potentials and edges of a bulk crystal in our DFT code, 2 runs (6 to 12 atoms): 6 s each on 16 vCPUs (AMD EPYC, Intel Xeon).", "HSE06 band edges of a bulk crystal in our DFT code, 2 runs (6 to 12 atoms): 5 to 25 s each on 16 vCPUs (AMD EPYC, Intel Xeon).", "r²SCAN+rVV10 relaxation of a slab in our DFT code, 3 runs (96 to 222 atoms): 91 to 1,829 s each on 16 vCPUs (AMD EPYC).", "r²SCAN+rVV10 single point of a slab in our DFT code, 3 runs (96 to 222 atoms): 51 to 212 s each on 16 vCPUs (AMD EPYC, Intel Xeon)."]}